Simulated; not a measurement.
{"series": "Adsorption of the hydrides of group 16 on Si(100)-(2×1), with one Cl on each dimer atom, beyond DFT", "what_changes": "the element", "about": "These values are gathered from the members' own records, and the series may have further members that aren't given here. A pair of members is compared in the methods that have both. The methods disagree on it if two put it in opposite orders, each by more than any stated margin, and it's otherwise too close to tell if one is within that margin. Signs are counted likewise. A percentage is null where the mean size is within the margin. Agreement between methods doesn't show that they're right.", "quantities": [{"quantity": "adsorption energy, in eV", "methods_and_checks": ["Plane-wave PAW DFT, with one adsorbate in a periodic slab's cell. A learned potential proposed the poses, r²SCAN+rVV10 relaxed the best, and the other functionals took its lowest structure, which they relaxed again on metals and left as it was elsewhere, so another form may be lower in them. Each value is for the lowest structure found in which the adsorbate stays whole, counted from the clean slab and the free adsorbate, and is negative for binding. A member that reacted in every start, or in effect in its lowest structure, is missing. Reactions weren't searched for and no barrier was calculated, so a member with no remark on a lower product may be only metastable too. Members can also differ in their cell, as each one's coverage shows, and unlike surfaces in their slab's thickness and in how fully they're ended. The methods beyond DFT are single points on r²SCAN+rVV10's structures. The RPA takes the whole slab and PBEsol's orbitals, and rSE adds renormalised single excitations. A CCSD(T)-corrected value is RPA+rSE's on the slab, or failing that r²SCAN+rVV10's, plus CCSD(T)'s difference from it on a capped cluster."], "members": [{"member": "H2O", "note": "0.8 per nm²; hydrogen-bonded, reaching below the outermost atoms; in r²SCAN+rVV10 its class is unchecked against measurements; in CCSD(T) its class is unchecked against measurements", "CCSD(T)-corrected": -0.32, "RPA+rSE": -0.43, "RPA": -0.21, "r²SCAN+rVV10": -0.39, "rev-vdW-DF2": -0.32, "RPBE-D3": -0.2, "HSE06-D3": -0.32, "ωB97M-V": -0.44}, {"member": "H2S", "note": "0.8 per nm²; no bond to the surface; in r²SCAN+rVV10 its class is unchecked against measurements; in CCSD(T) its class is unchecked against measurements", "CCSD(T)-corrected": -0.17, "RPA+rSE": -0.17, "RPA": -0.12, "r²SCAN+rVV10": -0.17, "rev-vdW-DF2": -0.14, "RPBE-D3": -0.16, "HSE06-D3": -0.18, "ωB97M-V": -0.17}], "agreement": {"margin": 0.05, "all methods": {"on_each_member's_sign": {"agree": 2, "disagree": 0}, "on_each_pair's_order": {"agree": 0, "disagree": 0, "too_close_to_tell": 1}}, "RPA+rSE against CCSD(T)-corrected": {"on_each_member's_sign": {"agree": 2, "disagree": 0}, "on_each_pair's_order": {"agree": 1, "disagree": 0}, "mean_difference": -0.055, "mean_absolute_difference_as_percent_of_the_mean_size": 22.4, "mean_absolute_difference_in_changes_between_members_as_percent_of_their_mean_size": 73.3}, "RPA against CCSD(T)-corrected": {"on_each_member's_sign": {"agree": 2, "disagree": 0}, "on_each_pair's_order": {"agree": 1, "disagree": 0}, "mean_difference": 0.08, "mean_absolute_difference_as_percent_of_the_mean_size": 32.7, "mean_absolute_difference_in_changes_between_members_as_percent_of_their_mean_size": 40.0}, "r²SCAN+rVV10 against CCSD(T)-corrected": {"on_each_member's_sign": {"agree": 2, "disagree": 0}, "on_each_pair's_order": {"agree": 1, "disagree": 0}, "mean_difference": -0.035, "mean_absolute_difference_as_percent_of_the_mean_size": 14.3, "mean_absolute_difference_in_changes_between_members_as_percent_of_their_mean_size": 46.7}, "rev-vdW-DF2 against CCSD(T)-corrected": {"on_each_member's_sign": {"agree": 2, "disagree": 0}, "on_each_pair's_order": {"agree": 1, "disagree": 0}, "mean_difference": 0.015, "mean_absolute_difference_as_percent_of_the_mean_size": 6.1, "mean_absolute_difference_in_changes_between_members_as_percent_of_their_mean_size": 20.0}, "RPBE-D3 against CCSD(T)-corrected": {"on_each_member's_sign": {"agree": 2, "disagree": 0}, "on_each_pair's_order": {"agree": 0, "disagree": 0, "too_close_to_tell": 1}, "mean_difference": 0.065, "mean_absolute_difference_as_percent_of_the_mean_size": 26.5, "mean_absolute_difference_in_changes_between_members_as_percent_of_their_mean_size": 73.3}, "HSE06-D3 against CCSD(T)-corrected": {"on_each_member's_sign": {"agree": 2, "disagree": 0}, "on_each_pair's_order": {"agree": 1, "disagree": 0}, "mean_difference": -0.005, "mean_absolute_difference_as_percent_of_the_mean_size": 2.0, "mean_absolute_difference_in_changes_between_members_as_percent_of_their_mean_size": 6.7}, "ωB97M-V against CCSD(T)-corrected": {"on_each_member's_sign": {"agree": 2, "disagree": 0}, "on_each_pair's_order": {"agree": 1, "disagree": 0}, "mean_difference": -0.06, "mean_absolute_difference_as_percent_of_the_mean_size": 24.5, "mean_absolute_difference_in_changes_between_members_as_percent_of_their_mean_size": 80.0}}}]}